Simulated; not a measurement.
{"series": "Thermal ALD on PtSi(011) from Pt(CH2CHCH2)2", "what_changes": "the co-reactant", "about": "These values are gathered from the members' own records, and the series may have further members that aren't given here. A pair of members is compared in the methods that have both. The methods disagree on it if two put it in opposite orders, each by more than any stated margin, and it's otherwise too close to tell if one is within that margin. Signs are counted likewise. A percentage is null where the mean size is within the margin. Agreement between methods doesn't show that they're right.", "quantities": [{"quantity": "the lowest temperature at which the film grows, limited or not, in K", "methods_and_checks": ["Our own mean-field simulations of thermal ALD on one face of the film, every 25 °C from 50 to 650 °C, with rate constants from plane-wave DFT: rev-vdW-DF2's structures and vibrations, and each functional's single points. Doses are 10 Pa of the precursor for 2 s and 100 Pa of each co-reactant for 10 s. optB88-vdW is close kin to rev-vdW-DF2, and RPBE has no dispersion, which can give a molecule a false barrier to landing. The model has only the film's own surface and buries free carbon only where a quantity says so, so it can miss the decomposition that ends a real window. It assumes that by-products never return, so that an uphill cycle can run, that a dose of Si or B limits itself, and that just one layer of a compound film can react in a cycle, and mixes freely. It also assumes that H and a co-reactant's own species don't crowd the precursor's, though in DFT's layers they do. Many windows rest on that, so a note gives rev-vdW-DF2's value with shared crowding where it differs. Each cycle has its own list of steps, whose choice can change a carbon-bearing precursor's growth hundreds of times, and decide whether there is any. A full layer can jam, since a step's products need their whole size in it, which can give a false lack of growth. Growth can be very sensitive to those sizes: making one residue 7% smaller cut one cycle's a hundredfold, and giving fragments that differ only in H their own sizes, in place of one, moved some onsets by over 200 K, in several functionals alike. Growth counts as the film's where it's near its composition, the precursor doesn't go on depositing with its residues, and no one foreign solid stays favoured, with over one atom a nm² of its foreign elements on the face, through all the doses (in unlimited growth, the precursor's) of the last cycle, or of most of the last ones where they swing. One usually is after some dose, so a real film may be impure. Growth doesn't count as self-limited where a longer dose of the precursor, or of a co-reactant with Al or Zn, was found to raise the deposit steeply, to several layers. All four functionals put every checked deposition from a halide, a carbonyl or RuO4 too far uphill, by about half of its enthalpy's mean size, so a lack of growth, or etching, may be false even where they agree. This model missed our pass mark against published processes (70% of each outcome right, and temperatures within 50 K, better than guessing their median and 75% in order). So did an earlier version, whose cases guided its changes. It ran at its own doses, on flat faces, and is fitted to no case, but wasn't built blind to any. Growth counted, self-limited or not, at any temperature that the paper tried, unless one foreign solid stayed favoured. The figures are rev-vdW-DF2's. Its new cases are too few for a pass. Of 6 processes that grew the metal, it grew it in 3, but all of those are just old cases with one more dose. In 6 that grew an oxide or a nitride, it grew no metal, but nothing else either. For 7 precursors, its temperatures of decomposition were a mean 219 K from the published ones (42% of the absolute temperature; +162 K with its sign), or 120 K (23%; +40 K) if their carbon can become graphite, against 85 K for guessing their median. Many of the published ones are only upper bounds, and one is disputed. On the old cases, which are no test of the changes, it grew the metal in 19 of the 24 that did (RPBE in 4, and rev-vdW-DF2 in 2 if every adsorbate crowds every other), and wrongly in 3 of the 11 that didn't. It was off by 78 K (16%; +58 K) in 18 lowest reported temperatures of growth, against 47 K for guessing, and by 267 K (50%; +255 K) in 8 of decomposition, or 126 K (24%; +37 K) with graphite, against 86 K. Temperatures outside 50 to 650 °C count as those ends, and without graphite 9 of the 15 precursors didn't decompose below 650 °C. Most of the processes that grew the metal burn the ligands of Ru, Rh or Ir, and none confirms the model's growth from a chloride, or of a silicide or an aluminide. The model also missed our pass mark on published processes for Co, Cu, Ni, Pt, W and four nitrides, with no silicide or aluminide among them. They were listed beforehand, but the model was then changed after runs on closely related cycles, and a few weren't calculated. In rev-vdW-DF2 it grew the metal in 13 of 15 that did (7 if every adsorbate crowds every other, and 4 in RPBE), though two of those were only a Cu precursor's own decomposition. The count stayed at 13 until more of nitrogen's steps were added, which made it 14, but that came after these results had been seen, so the gain is no test. It grew the metal in just 2 of 12 more that had been set aside as poorer tests. It grew a conducting nitride in 2 of 10 that did, and only from 450 °C. Of 28 that gave an oxide, another nitride or nothing, it wrongly grew the conductor in 11 (4 with that crowding), and nothing in 14. With O₂ or O₃ as the only co-reactant, all 12 processes of Co, Cu, Ni and W really gave oxides, but it gave the metal in 7. It was off by a mean 122 K (23% of the absolute temperature; +89 K with its sign) in 11 lowest reported temperatures of growth, most of all on the nitrides, against 79 K for guessing their median. In 11 temperatures of decomposition, many only bounds and none on Cu or Ni, it was off by 264 K (51%; +264 K), or 135 K (26%; +84 K) with graphite, against 66 K. Those figures count as 650 °C the 2 that didn't grow below that, and the 7 that didn't decompose (1 with graphite)."], "members": [{"member": "Si2Cl6 and then H2", "note": "None up to 923 K in rev-vdW-DF2, r²SCAN+rVV10, optB88-vdW and RPBE. Any metal from the precursor by itself grows at this compound face's rates, though it would soon cover the face, so such growth may be false. The precursor's carbon has no sink in the model's main runs, so any that stays shuts the face, and limits the growth by assumption. A lack of deposition by the precursor alone, or a window's upper end, is therefore no sign that it's stable. In the other limit, if its carbon can also become graphite with no barrier, which may be too easy, the precursor alone first goes on depositing at 450 °C in rev-vdW-DF2. Only bare C atoms and chains become graphite, so any other fragments can jam the face, and delay that by over 100 K. At 175 °C in rev-vdW-DF2; 225 °C in r²SCAN+rVV10, where no growth is given, Pt starts to deposit within 200 more cycles, though perhaps not as the pure film. A functional was run so long at one temperature at most, so growth may start late at others too. Near or below the simulated amounts of Pt*, DFT's layers rebuild the face or react, so their saturation is unsure, and a real face may go on reacting."}, {"member": "Si2H6", "note": "None up to 923 K in RPBE. With shared crowding, 823 K. The cycles already deposit from 748 K in RPBE (solid C), and only the favouring of that solid keeps this from counting. How much of it would form wasn't calculated. At 100 °C in rev-vdW-DF2; 100 °C in optB88-vdW the deposit's ratio of Si to Pt is over an eighth off 1, so some or all of it is another silicide or the metal, though it counts as PtSi. Any metal from the precursor by itself grows at this compound face's rates, though it would soon cover the face, so such growth may be false. The precursor's carbon has no sink in the model's main runs, so any that stays shuts the face, and limits the growth by assumption. A lack of deposition by the precursor alone, or a window's upper end, is therefore no sign that it's stable. In the other limit, if its carbon can also become graphite with no barrier, which may be too easy, the precursor alone first goes on depositing at 450 °C in rev-vdW-DF2. Only bare C atoms and chains become graphite, so any other fragments can jam the face, and delay that by over 100 K. At 150 °C in r²SCAN+rVV10 the cycles don't settle, but swing, and their mean is given. Such swings need the model's uniform layer, and may not be real. Near or below the simulated amounts of Si*, DFT's layers rebuild the face or react, so their saturation is unsure, and a real face may go on reacting.", "rev-vdW-DF2": 373.0, "r²SCAN+rVV10": 423.0, "optB88-vdW": 373.0}, {"member": "Si3H8", "note": "None up to 923 K in r²SCAN+rVV10 and RPBE. With shared crowding, none. The cycles already deposit from 723 K in r²SCAN+rVV10 (solid C) and 723 K in RPBE (solid C), and only the favouring of that solid keeps this from counting. How much of it would form wasn't calculated. At 75 °C in rev-vdW-DF2; 75 to 100 °C in optB88-vdW the deposit's ratio of Si to Pt is over an eighth off 1, so some or all of it is another silicide or the metal, though it counts as PtSi. Any metal from the precursor by itself grows at this compound face's rates, though it would soon cover the face, so such growth may be false. The precursor's carbon has no sink in the model's main runs, so any that stays shuts the face, and limits the growth by assumption. A lack of deposition by the precursor alone, or a window's upper end, is therefore no sign that it's stable. In the other limit, if its carbon can also become graphite with no barrier, which may be too easy, the precursor alone first goes on depositing at 450 °C in rev-vdW-DF2. Only bare C atoms and chains become graphite, so any other fragments can jam the face, and delay that by over 100 K. Near or below the simulated amounts of Si*, DFT's layers rebuild the face or react, so their saturation is unsure, and a real face may go on reacting.", "rev-vdW-DF2": 348.0, "optB88-vdW": 348.0}, {"member": "SiCl4 and then H2", "note": "None up to 923 K in rev-vdW-DF2, r²SCAN+rVV10, optB88-vdW and RPBE. Any metal from the precursor by itself grows at this compound face's rates, though it would soon cover the face, so such growth may be false. The precursor's carbon has no sink in the model's main runs, so any that stays shuts the face, and limits the growth by assumption. A lack of deposition by the precursor alone, or a window's upper end, is therefore no sign that it's stable. In the other limit, if its carbon can also become graphite with no barrier, which may be too easy, the precursor alone first goes on depositing at 450 °C in rev-vdW-DF2. Only bare C atoms and chains become graphite, so any other fragments can jam the face, and delay that by over 100 K. At 175 °C in rev-vdW-DF2; 225 °C in r²SCAN+rVV10, where no growth is given, Pt starts to deposit within 200 more cycles, though perhaps not as the pure film. A functional was run so long at one temperature at most, so growth may start late at others too. Near or below the simulated amounts of Pt*, DFT's layers rebuild the face or react, so their saturation is unsure, and a real face may go on reacting."}, {"member": "SiH2Cl2", "note": "None up to 923 K in rev-vdW-DF2, r²SCAN+rVV10, optB88-vdW and RPBE. With shared crowding, 848 K. Any metal from the precursor by itself grows at this compound face's rates, though it would soon cover the face, so such growth may be false. The precursor's carbon has no sink in the model's main runs, so any that stays shuts the face, and limits the growth by assumption. A lack of deposition by the precursor alone, or a window's upper end, is therefore no sign that it's stable. In the other limit, if its carbon can also become graphite with no barrier, which may be too easy, the precursor alone first goes on depositing at 450 °C in rev-vdW-DF2. Only bare C atoms and chains become graphite, so any other fragments can jam the face, and delay that by over 100 K. Near or below the simulated amounts of Pt*, DFT's layers rebuild the face or react, so their saturation is unsure, and a real face may go on reacting."}, {"member": "SiH2I2", "note": "None up to 923 K in rev-vdW-DF2, r²SCAN+rVV10, optB88-vdW and RPBE. With shared crowding, 823 K. The cycles already deposit from 648 K in rev-vdW-DF2 (solid C), 748 K in r²SCAN+rVV10 (solid C), 648 K in optB88-vdW (solid C) and 723 K in RPBE (solid C), and only the favouring of that solid keeps this from counting. How much of it would form wasn't calculated. Any metal from the precursor by itself grows at this compound face's rates, though it would soon cover the face, so such growth may be false. The precursor's carbon has no sink in the model's main runs, so any that stays shuts the face, and limits the growth by assumption. A lack of deposition by the precursor alone, or a window's upper end, is therefore no sign that it's stable. In the other limit, if its carbon can also become graphite with no barrier, which may be too easy, the precursor alone first goes on depositing at 450 °C in rev-vdW-DF2. Only bare C atoms and chains become graphite, so any other fragments can jam the face, and delay that by over 100 K. "}, {"member": "SiH3CH3", "note": "None up to 923 K in rev-vdW-DF2, r²SCAN+rVV10, optB88-vdW and RPBE. With shared crowding, 823 K. The cycles already deposit from 698 K in rev-vdW-DF2 (solid C), 723 K in r²SCAN+rVV10 (solid C), 723 K in optB88-vdW (solid C) and 748 K in RPBE (solid C), and only the favouring of that solid keeps this from counting. How much of it would form wasn't calculated. Any metal from the precursor by itself grows at this compound face's rates, though it would soon cover the face, so such growth may be false. The precursor's carbon has no sink in the model's main runs, so any that stays shuts the face, and limits the growth by assumption. A lack of deposition by the precursor alone, or a window's upper end, is therefore no sign that it's stable. In the other limit, if its carbon can also become graphite with no barrier, which may be too easy, the precursor alone first goes on depositing at 450 °C in rev-vdW-DF2. Only bare C atoms and chains become graphite, so any other fragments can jam the face, and delay that by over 100 K. Near or below the simulated amounts of Si*, DFT's layers rebuild the face or react, so their saturation is unsure, and a real face may go on reacting."}, {"member": "SiH3Cl", "note": "None up to 923 K in r²SCAN+rVV10 and RPBE. With shared crowding, 823 K. The cycles already deposit from 723 K in r²SCAN+rVV10 (solid SiC) and 673 K in RPBE (solid C), and only the favouring of that solid keeps this from counting. How much of it would form wasn't calculated. Any metal from the precursor by itself grows at this compound face's rates, though it would soon cover the face, so such growth may be false. The precursor's carbon has no sink in the model's main runs, so any that stays shuts the face, and limits the growth by assumption. A lack of deposition by the precursor alone, or a window's upper end, is therefore no sign that it's stable. In the other limit, if its carbon can also become graphite with no barrier, which may be too easy, the precursor alone first goes on depositing at 450 °C in rev-vdW-DF2. Only bare C atoms and chains become graphite, so any other fragments can jam the face, and delay that by over 100 K. Near or below the simulated amounts of Si*, DFT's layers rebuild the face or react, so their saturation is unsure, and a real face may go on reacting.", "rev-vdW-DF2": 523.0, "optB88-vdW": 523.0}, {"member": "SiH3N(CH3)2", "note": "None up to 923 K in RPBE. With shared crowding, 423 K. The cycles already deposit from 723 K in RPBE (solid C), and only the favouring of that solid keeps this from counting. How much of it would form wasn't calculated. At 125 °C in r²SCAN+rVV10; 100 °C in optB88-vdW the deposit's ratio of Si to Pt is over an eighth off 1, so some or all of it is another silicide or the metal, though it counts as PtSi. Any metal from the precursor by itself grows at this compound face's rates, though it would soon cover the face, so such growth may be false. The precursor's carbon has no sink in the model's main runs, so any that stays shuts the face, and limits the growth by assumption. A lack of deposition by the precursor alone, or a window's upper end, is therefore no sign that it's stable. In the other limit, if its carbon can also become graphite with no barrier, which may be too easy, the precursor alone first goes on depositing at 450 °C in rev-vdW-DF2. Only bare C atoms and chains become graphite, so any other fragments can jam the face, and delay that by over 100 K. At 150 °C in r²SCAN+rVV10 the cycles don't settle, but swing, and their mean is given. Such swings need the model's uniform layer, and may not be real. Near or below the simulated amounts of Si*, DFT's layers rebuild the face or react, so their saturation is unsure, and a real face may go on reacting.", "rev-vdW-DF2": 373.0, "r²SCAN+rVV10": 398.0, "optB88-vdW": 373.0}, {"member": "SiH4", "note": "None up to 923 K in r²SCAN+rVV10 and RPBE. With shared crowding, 823 K. The cycles already deposit from 723 K in r²SCAN+rVV10 (solid SiC) and 573 K in RPBE (solid C), and only the favouring of that solid keeps this from counting. How much of it would form wasn't calculated. At 125 °C in rev-vdW-DF2 the deposit's ratio of Si to Pt is over an eighth off 1, so some or all of it is another silicide or the metal, though it counts as PtSi. Any metal from the precursor by itself grows at this compound face's rates, though it would soon cover the face, so such growth may be false. The precursor's carbon has no sink in the model's main runs, so any that stays shuts the face, and limits the growth by assumption. A lack of deposition by the precursor alone, or a window's upper end, is therefore no sign that it's stable. In the other limit, if its carbon can also become graphite with no barrier, which may be too easy, the precursor alone first goes on depositing at 450 °C in rev-vdW-DF2. Only bare C atoms and chains become graphite, so any other fragments can jam the face, and delay that by over 100 K. At 300 °C in RPBE the cycles don't settle, but swing, and their mean is given. Such swings need the model's uniform layer, and may not be real. In rev-vdW-DF2 at 150 °C a dose converts or removes nearly all of the main solid in the one layer within reach, so with a deeper reach it might go on. Near or below the simulated amounts of Si*, DFT's layers rebuild the face or react, so their saturation is unsure, and a real face may go on reacting.", "rev-vdW-DF2": 398.0, "optB88-vdW": 398.0}, {"member": "SiH4 and then H2", "note": "With shared crowding, 798 K. At 125 °C in rev-vdW-DF2; 150 °C in r²SCAN+rVV10; 400 °C in RPBE the deposit's ratio of Si to Pt is over an eighth off 1, so some or all of it is another silicide or the metal, though it counts as PtSi. Any metal from the precursor by itself grows at this compound face's rates, though it would soon cover the face, so such growth may be false. The precursor's carbon has no sink in the model's main runs, so any that stays shuts the face, and limits the growth by assumption. A lack of deposition by the precursor alone, or a window's upper end, is therefore no sign that it's stable. In the other limit, if its carbon can also become graphite with no barrier, which may be too easy, the precursor alone first goes on depositing at 450 °C in rev-vdW-DF2. Only bare C atoms and chains become graphite, so any other fragments can jam the face, and delay that by over 100 K. At 225 °C in RPBE, where no growth is given, Pt starts to deposit within 200 more cycles, though perhaps not as the pure film. A functional was run so long at one temperature at most, so growth may start late at others too. At 250 to 275 °C in rev-vdW-DF2; 250 °C in r²SCAN+rVV10; 225 to 300 °C in optB88-vdW the cycles don't settle, but swing, and their mean is given. Such swings need the model's uniform layer, and may not be real. In rev-vdW-DF2 at 150 °C a dose converts or removes nearly all of the main solid in the one layer within reach, so with a deeper reach it might go on. Near or below the simulated amounts of Si*, DFT's layers rebuild the face or react, so their saturation is unsure, and a real face may go on reacting.", "rev-vdW-DF2": 398.0, "r²SCAN+rVV10": 423.0, "optB88-vdW": 398.0, "RPBE": 673.0}, {"member": "SiHCl3 and then H2", "note": "None up to 923 K in rev-vdW-DF2, r²SCAN+rVV10, optB88-vdW and RPBE. Any metal from the precursor by itself grows at this compound face's rates, though it would soon cover the face, so such growth may be false. The precursor's carbon has no sink in the model's main runs, so any that stays shuts the face, and limits the growth by assumption. A lack of deposition by the precursor alone, or a window's upper end, is therefore no sign that it's stable. In the other limit, if its carbon can also become graphite with no barrier, which may be too easy, the precursor alone first goes on depositing at 450 °C in rev-vdW-DF2. Only bare C atoms and chains become graphite, so any other fragments can jam the face, and delay that by over 100 K. At 225 °C in r²SCAN+rVV10, where no growth is given, Pt starts to deposit within 200 more cycles, though perhaps not as the pure film. A functional was run so long at one temperature at most, so growth may start late at others too. Near or below the simulated amounts of Pt*, DFT's layers rebuild the face or react, so their saturation is unsure, and a real face may go on reacting."}], "agreement": {"margin": 25.0, "all methods but RPBE": {"on_each_member's_sign": {"agree": 6, "disagree": 0}, "on_each_pair's_order": {"agree": 7, "disagree": 0, "too_close_to_tell": 8}}, "all methods": {"on_each_member's_sign": {"agree": 6, "disagree": 0}, "on_each_pair's_order": {"agree": 7, "disagree": 0, "too_close_to_tell": 8}}, "optB88-vdW against rev-vdW-DF2": {"on_each_member's_sign": {"agree": 6, "disagree": 0}, "on_each_pair's_order": {"agree": 7, "disagree": 0, "too_close_to_tell": 8}, "mean_difference": 0.0, "mean_absolute_difference_as_percent_of_the_mean_size": 0.0, "mean_absolute_difference_in_changes_between_members_as_percent_of_their_mean_size": 0.0}, "r²SCAN+rVV10 against rev-vdW-DF2": {"on_each_member's_sign": {"agree": 3, "disagree": 0}, "on_each_pair's_order": {"agree": 0, "disagree": 0, "too_close_to_tell": 3}, "mean_difference": 33.3, "mean_absolute_difference_as_percent_of_the_mean_size": 8.7, "mean_absolute_difference_in_changes_between_members_as_percent_of_their_mean_size": null}}}, {"quantity": "the width of the film's window of self-limited growth up to 400 °C, in K (25 for each temperature in it)", "methods_and_checks": ["Our own mean-field simulations of thermal ALD on one face of the film, every 25 °C from 50 to 650 °C, with rate constants from plane-wave DFT: rev-vdW-DF2's structures and vibrations, and each functional's single points. Doses are 10 Pa of the precursor for 2 s and 100 Pa of each co-reactant for 10 s. optB88-vdW is close kin to rev-vdW-DF2, and RPBE has no dispersion, which can give a molecule a false barrier to landing. The model has only the film's own surface and buries free carbon only where a quantity says so, so it can miss the decomposition that ends a real window. It assumes that by-products never return, so that an uphill cycle can run, that a dose of Si or B limits itself, and that just one layer of a compound film can react in a cycle, and mixes freely. It also assumes that H and a co-reactant's own species don't crowd the precursor's, though in DFT's layers they do. Many windows rest on that, so a note gives rev-vdW-DF2's value with shared crowding where it differs. Each cycle has its own list of steps, whose choice can change a carbon-bearing precursor's growth hundreds of times, and decide whether there is any. A full layer can jam, since a step's products need their whole size in it, which can give a false lack of growth. Growth can be very sensitive to those sizes: making one residue 7% smaller cut one cycle's a hundredfold, and giving fragments that differ only in H their own sizes, in place of one, moved some onsets by over 200 K, in several functionals alike. Growth counts as the film's where it's near its composition, the precursor doesn't go on depositing with its residues, and no one foreign solid stays favoured, with over one atom a nm² of its foreign elements on the face, through all the doses (in unlimited growth, the precursor's) of the last cycle, or of most of the last ones where they swing. One usually is after some dose, so a real film may be impure. Growth doesn't count as self-limited where a longer dose of the precursor, or of a co-reactant with Al or Zn, was found to raise the deposit steeply, to several layers. All four functionals put every checked deposition from a halide, a carbonyl or RuO4 too far uphill, by about half of its enthalpy's mean size, so a lack of growth, or etching, may be false even where they agree. This model missed our pass mark against published processes (70% of each outcome right, and temperatures within 50 K, better than guessing their median and 75% in order). So did an earlier version, whose cases guided its changes. It ran at its own doses, on flat faces, and is fitted to no case, but wasn't built blind to any. Growth counted, self-limited or not, at any temperature that the paper tried, unless one foreign solid stayed favoured. The figures are rev-vdW-DF2's. Its new cases are too few for a pass. Of 6 processes that grew the metal, it grew it in 3, but all of those are just old cases with one more dose. In 6 that grew an oxide or a nitride, it grew no metal, but nothing else either. For 7 precursors, its temperatures of decomposition were a mean 219 K from the published ones (42% of the absolute temperature; +162 K with its sign), or 120 K (23%; +40 K) if their carbon can become graphite, against 85 K for guessing their median. Many of the published ones are only upper bounds, and one is disputed. On the old cases, which are no test of the changes, it grew the metal in 19 of the 24 that did (RPBE in 4, and rev-vdW-DF2 in 2 if every adsorbate crowds every other), and wrongly in 3 of the 11 that didn't. It was off by 78 K (16%; +58 K) in 18 lowest reported temperatures of growth, against 47 K for guessing, and by 267 K (50%; +255 K) in 8 of decomposition, or 126 K (24%; +37 K) with graphite, against 86 K. Temperatures outside 50 to 650 °C count as those ends, and without graphite 9 of the 15 precursors didn't decompose below 650 °C. Most of the processes that grew the metal burn the ligands of Ru, Rh or Ir, and none confirms the model's growth from a chloride, or of a silicide or an aluminide. The model also missed our pass mark on published processes for Co, Cu, Ni, Pt, W and four nitrides, with no silicide or aluminide among them. They were listed beforehand, but the model was then changed after runs on closely related cycles, and a few weren't calculated. In rev-vdW-DF2 it grew the metal in 13 of 15 that did (7 if every adsorbate crowds every other, and 4 in RPBE), though two of those were only a Cu precursor's own decomposition. The count stayed at 13 until more of nitrogen's steps were added, which made it 14, but that came after these results had been seen, so the gain is no test. It grew the metal in just 2 of 12 more that had been set aside as poorer tests. It grew a conducting nitride in 2 of 10 that did, and only from 450 °C. Of 28 that gave an oxide, another nitride or nothing, it wrongly grew the conductor in 11 (4 with that crowding), and nothing in 14. With O₂ or O₃ as the only co-reactant, all 12 processes of Co, Cu, Ni and W really gave oxides, but it gave the metal in 7. It was off by a mean 122 K (23% of the absolute temperature; +89 K with its sign) in 11 lowest reported temperatures of growth, most of all on the nitrides, against 79 K for guessing their median. In 11 temperatures of decomposition, many only bounds and none on Cu or Ni, it was off by 264 K (51%; +264 K), or 135 K (26%; +84 K) with graphite, against 66 K. Those figures count as 650 °C the 2 that didn't grow below that, and the 7 that didn't decompose (1 with graphite)."], "members": [{"member": "Si2Cl6 and then H2", "note": "Any metal from the precursor by itself grows at this compound face's rates, though it would soon cover the face, so such growth may be false. The precursor's carbon has no sink in the model's main runs, so any that stays shuts the face, and limits the growth by assumption. A lack of deposition by the precursor alone, or a window's upper end, is therefore no sign that it's stable. In the other limit, if its carbon can also become graphite with no barrier, which may be too easy, the precursor alone first goes on depositing at 450 °C in rev-vdW-DF2. Only bare C atoms and chains become graphite, so any other fragments can jam the face, and delay that by over 100 K. At 175 °C in rev-vdW-DF2; 225 °C in r²SCAN+rVV10, where no growth is given, Pt starts to deposit within 200 more cycles, though perhaps not as the pure film. A functional was run so long at one temperature at most, so growth may start late at others too. Near or below the simulated amounts of Pt*, DFT's layers rebuild the face or react, so their saturation is unsure, and a real face may go on reacting.", "rev-vdW-DF2": 0.0, "r²SCAN+rVV10": 0.0, "optB88-vdW": 0.0, "RPBE": 0.0}, {"member": "Si2H6", "note": "With shared crowding, 0 K. At 100 °C in rev-vdW-DF2; 100 °C in optB88-vdW the deposit's ratio of Si to Pt is over an eighth off 1, so some or all of it is another silicide or the metal, though it counts as PtSi. Any metal from the precursor by itself grows at this compound face's rates, though it would soon cover the face, so such growth may be false. The precursor's carbon has no sink in the model's main runs, so any that stays shuts the face, and limits the growth by assumption. A lack of deposition by the precursor alone, or a window's upper end, is therefore no sign that it's stable. In the other limit, if its carbon can also become graphite with no barrier, which may be too easy, the precursor alone first goes on depositing at 450 °C in rev-vdW-DF2. Only bare C atoms and chains become graphite, so any other fragments can jam the face, and delay that by over 100 K. At 150 °C in r²SCAN+rVV10 the cycles don't settle, but swing, and their mean is given. Such swings need the model's uniform layer, and may not be real. Near or below the simulated amounts of Si*, DFT's layers rebuild the face or react, so their saturation is unsure, and a real face may go on reacting.", "rev-vdW-DF2": 75.0, "r²SCAN+rVV10": 50.0, "optB88-vdW": 100.0, "RPBE": 0.0}, {"member": "Si3H8", "note": "With shared crowding, 0 K. At 75 °C in rev-vdW-DF2; 75 to 100 °C in optB88-vdW the deposit's ratio of Si to Pt is over an eighth off 1, so some or all of it is another silicide or the metal, though it counts as PtSi. Any metal from the precursor by itself grows at this compound face's rates, though it would soon cover the face, so such growth may be false. The precursor's carbon has no sink in the model's main runs, so any that stays shuts the face, and limits the growth by assumption. A lack of deposition by the precursor alone, or a window's upper end, is therefore no sign that it's stable. In the other limit, if its carbon can also become graphite with no barrier, which may be too easy, the precursor alone first goes on depositing at 450 °C in rev-vdW-DF2. Only bare C atoms and chains become graphite, so any other fragments can jam the face, and delay that by over 100 K. Near or below the simulated amounts of Si*, DFT's layers rebuild the face or react, so their saturation is unsure, and a real face may go on reacting.", "rev-vdW-DF2": 100.0, "r²SCAN+rVV10": 0.0, "optB88-vdW": 100.0, "RPBE": 0.0}, {"member": "SiCl4 and then H2", "note": "Any metal from the precursor by itself grows at this compound face's rates, though it would soon cover the face, so such growth may be false. The precursor's carbon has no sink in the model's main runs, so any that stays shuts the face, and limits the growth by assumption. A lack of deposition by the precursor alone, or a window's upper end, is therefore no sign that it's stable. In the other limit, if its carbon can also become graphite with no barrier, which may be too easy, the precursor alone first goes on depositing at 450 °C in rev-vdW-DF2. Only bare C atoms and chains become graphite, so any other fragments can jam the face, and delay that by over 100 K. At 175 °C in rev-vdW-DF2; 225 °C in r²SCAN+rVV10, where no growth is given, Pt starts to deposit within 200 more cycles, though perhaps not as the pure film. A functional was run so long at one temperature at most, so growth may start late at others too. Near or below the simulated amounts of Pt*, DFT's layers rebuild the face or react, so their saturation is unsure, and a real face may go on reacting.", "rev-vdW-DF2": 0.0, "r²SCAN+rVV10": 0.0, "optB88-vdW": 0.0, "RPBE": 0.0}, {"member": "SiH2Cl2", "note": "Any metal from the precursor by itself grows at this compound face's rates, though it would soon cover the face, so such growth may be false. The precursor's carbon has no sink in the model's main runs, so any that stays shuts the face, and limits the growth by assumption. A lack of deposition by the precursor alone, or a window's upper end, is therefore no sign that it's stable. In the other limit, if its carbon can also become graphite with no barrier, which may be too easy, the precursor alone first goes on depositing at 450 °C in rev-vdW-DF2. Only bare C atoms and chains become graphite, so any other fragments can jam the face, and delay that by over 100 K. Near or below the simulated amounts of Pt*, DFT's layers rebuild the face or react, so their saturation is unsure, and a real face may go on reacting.", "rev-vdW-DF2": 0.0, "r²SCAN+rVV10": 0.0, "optB88-vdW": 0.0, "RPBE": 0.0}, {"member": "SiH2I2", "note": "Any metal from the precursor by itself grows at this compound face's rates, though it would soon cover the face, so such growth may be false. The precursor's carbon has no sink in the model's main runs, so any that stays shuts the face, and limits the growth by assumption. A lack of deposition by the precursor alone, or a window's upper end, is therefore no sign that it's stable. In the other limit, if its carbon can also become graphite with no barrier, which may be too easy, the precursor alone first goes on depositing at 450 °C in rev-vdW-DF2. Only bare C atoms and chains become graphite, so any other fragments can jam the face, and delay that by over 100 K. ", "rev-vdW-DF2": 0.0, "r²SCAN+rVV10": 0.0, "optB88-vdW": 0.0, "RPBE": 0.0}, {"member": "SiH3CH3", "note": "Any metal from the precursor by itself grows at this compound face's rates, though it would soon cover the face, so such growth may be false. The precursor's carbon has no sink in the model's main runs, so any that stays shuts the face, and limits the growth by assumption. A lack of deposition by the precursor alone, or a window's upper end, is therefore no sign that it's stable. In the other limit, if its carbon can also become graphite with no barrier, which may be too easy, the precursor alone first goes on depositing at 450 °C in rev-vdW-DF2. Only bare C atoms and chains become graphite, so any other fragments can jam the face, and delay that by over 100 K. Near or below the simulated amounts of Si*, DFT's layers rebuild the face or react, so their saturation is unsure, and a real face may go on reacting.", "rev-vdW-DF2": 0.0, "r²SCAN+rVV10": 0.0, "optB88-vdW": 0.0, "RPBE": 0.0}, {"member": "SiH3Cl", "note": "With shared crowding, 0 K. Any metal from the precursor by itself grows at this compound face's rates, though it would soon cover the face, so such growth may be false. The precursor's carbon has no sink in the model's main runs, so any that stays shuts the face, and limits the growth by assumption. A lack of deposition by the precursor alone, or a window's upper end, is therefore no sign that it's stable. In the other limit, if its carbon can also become graphite with no barrier, which may be too easy, the precursor alone first goes on depositing at 450 °C in rev-vdW-DF2. Only bare C atoms and chains become graphite, so any other fragments can jam the face, and delay that by over 100 K. Near or below the simulated amounts of Si*, DFT's layers rebuild the face or react, so their saturation is unsure, and a real face may go on reacting.", "rev-vdW-DF2": 25.0, "r²SCAN+rVV10": 0.0, "optB88-vdW": 25.0, "RPBE": 0.0}, {"member": "SiH3N(CH3)2", "note": "At 125 °C in r²SCAN+rVV10; 100 °C in optB88-vdW the deposit's ratio of Si to Pt is over an eighth off 1, so some or all of it is another silicide or the metal, though it counts as PtSi. Any metal from the precursor by itself grows at this compound face's rates, though it would soon cover the face, so such growth may be false. The precursor's carbon has no sink in the model's main runs, so any that stays shuts the face, and limits the growth by assumption. A lack of deposition by the precursor alone, or a window's upper end, is therefore no sign that it's stable. In the other limit, if its carbon can also become graphite with no barrier, which may be too easy, the precursor alone first goes on depositing at 450 °C in rev-vdW-DF2. Only bare C atoms and chains become graphite, so any other fragments can jam the face, and delay that by over 100 K. At 150 °C in r²SCAN+rVV10 the cycles don't settle, but swing, and their mean is given. Such swings need the model's uniform layer, and may not be real. Near or below the simulated amounts of Si*, DFT's layers rebuild the face or react, so their saturation is unsure, and a real face may go on reacting.", "rev-vdW-DF2": 75.0, "r²SCAN+rVV10": 75.0, "optB88-vdW": 100.0, "RPBE": 0.0}, {"member": "SiH4", "note": "With shared crowding, 0 K. At 125 °C in rev-vdW-DF2 the deposit's ratio of Si to Pt is over an eighth off 1, so some or all of it is another silicide or the metal, though it counts as PtSi. Any metal from the precursor by itself grows at this compound face's rates, though it would soon cover the face, so such growth may be false. The precursor's carbon has no sink in the model's main runs, so any that stays shuts the face, and limits the growth by assumption. A lack of deposition by the precursor alone, or a window's upper end, is therefore no sign that it's stable. In the other limit, if its carbon can also become graphite with no barrier, which may be too easy, the precursor alone first goes on depositing at 450 °C in rev-vdW-DF2. Only bare C atoms and chains become graphite, so any other fragments can jam the face, and delay that by over 100 K. At 300 °C in RPBE the cycles don't settle, but swing, and their mean is given. Such swings need the model's uniform layer, and may not be real. In rev-vdW-DF2 at 150 °C a dose converts or removes nearly all of the main solid in the one layer within reach, so with a deeper reach it might go on. Near or below the simulated amounts of Si*, DFT's layers rebuild the face or react, so their saturation is unsure, and a real face may go on reacting.", "rev-vdW-DF2": 100.0, "r²SCAN+rVV10": 0.0, "optB88-vdW": 100.0, "RPBE": 0.0}, {"member": "SiH4 and then H2", "note": "With shared crowding, 0 K. At 125 °C in rev-vdW-DF2; 150 °C in r²SCAN+rVV10; 400 °C in RPBE the deposit's ratio of Si to Pt is over an eighth off 1, so some or all of it is another silicide or the metal, though it counts as PtSi. Any metal from the precursor by itself grows at this compound face's rates, though it would soon cover the face, so such growth may be false. The precursor's carbon has no sink in the model's main runs, so any that stays shuts the face, and limits the growth by assumption. A lack of deposition by the precursor alone, or a window's upper end, is therefore no sign that it's stable. In the other limit, if its carbon can also become graphite with no barrier, which may be too easy, the precursor alone first goes on depositing at 450 °C in rev-vdW-DF2. Only bare C atoms and chains become graphite, so any other fragments can jam the face, and delay that by over 100 K. At 225 °C in RPBE, where no growth is given, Pt starts to deposit within 200 more cycles, though perhaps not as the pure film. A functional was run so long at one temperature at most, so growth may start late at others too. At 250 to 275 °C in rev-vdW-DF2; 250 °C in r²SCAN+rVV10; 225 to 300 °C in optB88-vdW the cycles don't settle, but swing, and their mean is given. Such swings need the model's uniform layer, and may not be real. In rev-vdW-DF2 at 150 °C a dose converts or removes nearly all of the main solid in the one layer within reach, so with a deeper reach it might go on. Near or below the simulated amounts of Si*, DFT's layers rebuild the face or react, so their saturation is unsure, and a real face may go on reacting.", "rev-vdW-DF2": 275.0, "r²SCAN+rVV10": 75.0, "optB88-vdW": 275.0, "RPBE": 25.0}, {"member": "SiHCl3 and then H2", "note": "Any metal from the precursor by itself grows at this compound face's rates, though it would soon cover the face, so such growth may be false. The precursor's carbon has no sink in the model's main runs, so any that stays shuts the face, and limits the growth by assumption. A lack of deposition by the precursor alone, or a window's upper end, is therefore no sign that it's stable. In the other limit, if its carbon can also become graphite with no barrier, which may be too easy, the precursor alone first goes on depositing at 450 °C in rev-vdW-DF2. Only bare C atoms and chains become graphite, so any other fragments can jam the face, and delay that by over 100 K. At 225 °C in r²SCAN+rVV10, where no growth is given, Pt starts to deposit within 200 more cycles, though perhaps not as the pure film. A functional was run so long at one temperature at most, so growth may start late at others too. Near or below the simulated amounts of Pt*, DFT's layers rebuild the face or react, so their saturation is unsure, and a real face may go on reacting.", "rev-vdW-DF2": 0.0, "r²SCAN+rVV10": 0.0, "optB88-vdW": 0.0, "RPBE": 0.0}], "agreement": {"margin": 25.0, "all methods but RPBE": {"on_each_member's_sign": {"agree": 3, "disagree": 0, "too_close_to_tell": 9}, "on_each_pair's_order": {"agree": 23, "disagree": 0, "too_close_to_tell": 43}}, "all methods": {"on_each_member's_sign": {"agree": 0, "disagree": 0, "too_close_to_tell": 12}, "on_each_pair's_order": {"agree": 0, "disagree": 0, "too_close_to_tell": 66}}, "r²SCAN+rVV10 against rev-vdW-DF2": {"on_each_member's_sign": {"agree": 3, "disagree": 0, "too_close_to_tell": 9}, "on_each_pair's_order": {"agree": 23, "disagree": 0, "too_close_to_tell": 43}, "mean_difference": -37.5, "mean_absolute_difference_as_percent_of_the_mean_size": 69.2, "mean_absolute_difference_in_changes_between_members_as_percent_of_their_mean_size": 76.2}, "optB88-vdW against rev-vdW-DF2": {"on_each_member's_sign": {"agree": 5, "disagree": 0, "too_close_to_tell": 7}, "on_each_pair's_order": {"agree": 39, "disagree": 0, "too_close_to_tell": 27}, "mean_difference": 4.17, "mean_absolute_difference_as_percent_of_the_mean_size": 7.7, "mean_absolute_difference_in_changes_between_members_as_percent_of_their_mean_size": 9.5}, "RPBE against rev-vdW-DF2": {"on_each_member's_sign": {"agree": 0, "disagree": 0, "too_close_to_tell": 12}, "on_each_pair's_order": {"agree": 0, "disagree": 0, "too_close_to_tell": 66}, "mean_difference": -52.1, "mean_absolute_difference_as_percent_of_the_mean_size": 96.2, "mean_absolute_difference_in_changes_between_members_as_percent_of_their_mean_size": 94.8}}}]}